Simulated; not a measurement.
{"formula": "FrCl", "space_group": "Pm-3m", "property": "effective masses", "method": {"name": "r²SCAN+rVV10 without spin–orbit coupling or phonons, as the bare bands' conductivity masses, averaged over each edge's carriers at 300 K", "program": "The DFT code and BoltzTraP2 26.3.1"}, "notes": ["The distance to the next band is the least at one k-point, among the states within 0.1 eV of the edge.", "Spin–orbit coupling on its heavy atoms can change the masses markedly.", "Spin–orbit coupling splits a degenerate valence top, and in our tests on nine cubic crystals made the holes' density-of-states mass 1.8 times lighter.", "The remaining notes are on the crystal's structure and ground state.", "Nearly all the compounds of Fr from which the hull is built are copies of like elements' compounds, so a missing competing phase is likelier than usual.", "The gap of a halide in r²SCAN+rVV10 is typically 25 to 35% too narrow, by our tests.", "With spin–orbit coupling a gap in r²SCAN+rVV10 is usually too narrow, so it needn't be nearer the real one than the gap without."], "caution": "Some of these results are doubtful; see the notes after them.", "structure": {"cell": {"a": 4.172}, "sites": [["Fr", "1a", 0, 0, 0], ["Cl", "1b", 0.5, 0.5, 0.5]], "relaxed_in": "r²SCAN+rVV10", "starting_structure": "a guess, made by putting other elements into another crystal's structure, with its cell estimated from like compounds, by learned potentials and a fit to DFT's volumes"}, "values": {"electron_mass_mₑ": 0.3, "electron_density_of_states_mass_mₑ": 0.29, "effective_density_of_conduction_states_at_300_K_per_cm3": 4e+18, "conduction_bottom_at": "Γ", "distance_to_the_next_conduction_band_eV": 0.48, "hole_mass_mₑ": 3.2, "hole_density_of_states_mass_mₑ": 5.8, "effective_density_of_valence_states_at_300_K_per_cm3": 3.5e+20, "valence_top_at": "Γ", "distance_to_the_next_valence_band_eV": 0.0}, "ground_state": {"method": "r²SCAN+rVV10", "program": "dft", "energy_above_hull_meV_per_atom": 0, "magnetic_order": "none"}, "notes_on_the_results": {"notes": ["Three bands meet at the valence top, to within 5 meV."], "on_the_method": {"known_error": "We have no test on bands as narrow as its holes', whose masses depend strongly on the functional, and whose real carriers often hop as small polarons, while in our tests the electrons' masses of 12 semiconductors were 8% off HSE06's."}}, "run_times": {"this_property": ["r²SCAN+rVV10 single point with band energies, 6 runs (2 atoms, 128 k-points): from 3 s (bands at 21 k-points) to 7 s (bands at 320 k-points) on 4 vCPUs (Intel Xeon), summing to 33 s.", "BoltzTraP2, band interpolation and Boltzmann transport (2 atoms, 4 bands, 276 irreducible k-points): 16 s on 4 vCPUs (Intel Xeon).", "Together these used 3.3 vCPU-minutes."]}}